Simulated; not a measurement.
{"material": "Fm-3m ThGe(100) on Cmcm NaAlF₄(010)", "family": "metals on semiconductors and insulators", "design": {"substrate": "NaAlF4", "film": "ThGe", "fit": 1}, "method": "One abrupt interface between two stoichiometric slabs in vacuum, at 0 K, with the film strained to the substrate. Indices are on the axes of each space group's standard setting. Each crystal was relaxed beforehand in r²SCAN+rVV10 in VASP. The learned potential PET-MAD ranked its faces and endings, and with D3 chose the arrangement, and but for magnetic metals and some other magnets set the film's thinning and inner displacements and each slab's far face, which DFT holds as they are. r²SCAN+rVV10 in our DFT code (PAW, 480 eV, dipole correction) relaxed up to 6 Å on each side of the interface, and the same atoms of each slab alone, for up to three pairs of endings. The values are those of the pair with the highest work of separation less the cost of its two cuts, which is the potential's less what the bare slabs gain in DFT. Band edges are those of the unstrained bulk crystals in HSE06, plus any spin–orbit shift from r²SCAN in VASP, lined up by the atoms' potentials in each slab's middle, and followed to the interface along any field there.", "check_against_measurements": {"summary": "The barriers were compared with published measurements on 249 pairs, whatever face was measured and with a pair's two barriers related by its measured gap, and were 0.45 eV off for electrons and 0.53 for holes (root mean square), with the largest misses on wide gaps. Their differences between two substrates under one metal beat predicting none, though for electrons only narrowly without the gaps of over 5 eV, but those between two metals on one substrate didn't: they were 0.44 eV off against 0.38, though 70% of those measured at 0.2 eV or more had the right sign. The works were compared with those of 62 pairs, mostly from liquid drops on ceramics or glass and then raised by 28% (the median by which the solid metals' calculated surface energies exceed their liquids' measured surface tensions), and were 0.76 J/m² too high on average, most of all on nitrides, SiC and diamond, and their differences were worse than predicting none (1.04 against 0.54 J/m²). The dipole is unchecked. Where two metals' barriers were calculated to differ by 0.65 eV or more, the measured difference was typically a third of that, so a ranking of metals is the calculation's, and may not hold in real contacts. The 25 electron barriers that were calculated at 0.6 eV or less, with 1.5 eV or more for holes, were 0.5 eV too low on average. About a fifth of the library was added after this comparison: most of its magnets, ordered alloys and semimetals, every crystal of over 24 atoms, and those with Pr, Nd or a noble gas. Eleven electron barriers with those metals, seven of them Cr's, were then 0.77 eV off, or 0.43 without Cr on BN, which was 2.2 eV too low. Three more were stopped unfinished.", "properties": {"electron barrier": {"bar": "missed, with an error in a change of substrate of 0.63 eV, against a bar of 0.40 and 1.31 for predicting no change", "least_change_taken_as_resolved": "0.65 eV"}, "hole barrier": {"bar": "missed, with an error in a change of substrate of 0.80 eV, against a bar of 0.40 and 1.71 for predicting no change", "least_change_taken_as_resolved": "0.8 eV"}}, "failed": {"a barrier's change between two metals on one substrate": "an error of 0.44 eV, against a bar of 0.40 and 0.38 for predicting no change", "work of separation": "an error in a change of 1.04 J/m², against a bar of 0.45 and 0.54 for predicting no change"}}, "known_limit": "Against measurements of liquid metals on crystals with a gap, this method's works of separation did worse than predicting no change. They are those of ideal, clean faces, and can be many times the measured ones, above all on diamond, SiC and nitrides. Our DFT code often warns that a k-mesh, which is shifted off Γ, lacks the crystal's symmetry. For 107 bulk crystals with that warning, the HSE06 gaps were within 0.1 eV of VASP's. Its effect on the slabs is untested.", "warnings": ["Nothing tests whether the two crystals would react, or whether this interface could be grown. Other faces, endings or oxygen contents can give very different values."], "substrate": {"formula": "NaAlF4", "space_group": "Cmcm", "lattice_lengths_A": [3.606, 14.765, 5.215], "face": "(010)", "cells_in_the_ending": 1, "outer_planes_before_relaxing": "Na, F₂ at 0.4 Å, AlF at 1.6 Å, F₂ at 2.9 Å", "hse06_gap_eV": 9.29, "r2scan_rvv10_gap_without_spin_orbit_coupling_eV": 7.71, "spin_orbit_coupling_included": false, "bare_ionisation_energy_eV": 9.63, "bare_electron_affinity_eV": 0.34}, "film": {"formula": "ThGe", "space_group": "Fm-3m", "lattice_lengths_A": [6.074, 6.074, 6.074], "face": "(100)", "cells_in_the_ending": 1, "outer_planes_before_relaxing": "ThGe, ThGe at 3.0 Å", "note": "The lattice lengths are the unstrained crystal's, and the bare levels the strained film's.", "bare_work_function_eV": 3.92}, "fit": "6 cells of ThGe(100) on 6 of NaAlF₄(010), with [011] along [20-1], in 112.8 Å² and 264 atoms; the film is strained by +3.8% and −1.8% in the plane and +0.1% along its normal", "values": {"electron_barrier_eV": 2.37, "hole_barrier_eV": 6.92, "work_of_separation_J_per_m2": 0.35, "shortest_distance_across_A": 2.98, "interface_dipole_eV": 1.21}, "standard_errors": {}, "definitions": {"electron_barrier_eV": "The substrate's conduction edge less the Fermi level.", "hole_barrier_eV": "The Fermi level less the substrate's valence edge.", "work_of_separation_J_per_m2": "The energy to part the interface into two relaxed slabs, with the film still strained.", "shortest_distance_across_A": "The shortest distance between an atom of the substrate and one of the film.", "interface_dipole_eV": "How far joining raises the film's levels against the substrate's, from where a common vacuum level puts them."}, "search": ["the learned potential PET-MAD, with D3's dispersion, relaxed 32 placings, and has a work of separation of 0.48 J/m² for this one", "NaAlF₄ ends, before relaxing and in one cell of its face, in Na, F₂ at 0.4 Å, AlF at 1.6 Å, F₂ at 2.9 Å", "ThGe ends, before relaxing and in one cell of its face, in ThGe, ThGe at 3.0 Å"], "other_endings": [], "bonding": "shortest distance across 2.98 Å (Th–F, the film's atom first); contacts within 1.17 times their covalent radii and 0.7 Å of both atoms' shortest: Th–F 0.9 per nm² at 2.98 Å, Ge–Na 3.5 per nm² at 3.00–3.17 Å, Th–Na 5.3 per nm² at 3.54–3.70 Å", "structure": {"cell_A": [[7.213, 5.215, 0.0], [-7.213, 10.43, 0.0], [0.0, 0.0, 46.08]], "symbols": "Na F F Al F F F F Al F F Na Na F F Al F F F F Al F F Na Na F F Al F F F F Al F F Na Na F F Al F F F F Al F F Na Na F F Al F F F F Al F F Na Na F F Al F F F F Al F F Na Na F F Al F F F F Al F F Na Na F F Al F F F F Al F F Na Na F F Al F F F F Al F F Na Na F F Al F F F F Al F F Na Na F F Al F F F F Al F F Na Na F F Al F F F F Al F F Na Na F F Al F F F F Al F F Na Na F F Al F F F F Al F F Na Na F F Al F F F F Al F F Na Na F F Al F F F F Al F F Na Na F F Al F F F F Al F F Na Na F F Al F F F F Al F F Na Th Ge Th Ge Th Ge Th Ge Th Ge Th Ge Th Ge Th Ge Th Ge Th Ge Th Ge Th Ge Th Ge Th Ge Th Ge Th Ge Th Ge Th Ge Th Ge Th Ge Th Ge Th Ge Th Ge Th Ge", "substrate_atoms": 216, "positions_from_the_learned_potential_A": [[-1.81, 9.13, 7.11], [-3.61, 5.25, 7.12], [-3.61, 7.8, 7.13], [-0.0, 6.52, 8.33], [-1.8, 6.52, 8.43], [-3.61, 7.82, 9.64], [3.61, 10.43, 9.63], [-1.8, 9.13, 10.84], [-3.61, 9.13, 10.9], [-3.61, 10.37, 12.17], [-3.61, 7.88, 12.17], [-1.8, 6.52, 12.52], [-3.61, 9.13, 14.14], [-1.8, 5.27, 14.49], [-1.8, 7.76, 14.49], [-1.8, 6.52, 15.75], [-3.61, 6.52, 15.82], [-1.8, 7.82, 17.02], [-1.8, 5.21, 17.02], [-3.61, 9.13, 18.22], [-1.8, 9.13, 18.29], [-1.8, 10.37, 19.55], [-1.8, 7.88, 19.55], [-3.61, 6.52, 19.9], [-1.8, 9.13, 21.52], [-3.61, 5.27, 21.87], [-3.61, 7.76, 21.87], [-0.0, 6.52, 23.12], [-1.8, 6.67, 23.25], [-3.77, 7.77, 24.46], [-3.43, 5.2, 24.4], [-1.79, 8.7, 25.67], [-3.59, 9.11, 25.67], [-0.32, 10.33, 27.0], [0.34, 7.87, 26.93], [-1.74, 6.77, 26.97], [5.41, 3.92, 7.11], [-3.61, 10.47, 7.12], [-3.61, 13.01, 7.13], [-0.0, 11.73, 8.33], [-1.8, 11.73, 8.43], [-3.61, 13.03, 9.64], [-3.61, 10.43, 9.63], [5.41, 3.91, 10.84], [3.61, 3.91, 10.9], [3.61, 5.16, 12.17], [3.61, 2.67, 12.17], [-1.8, 11.73, 12.52], [3.61, 3.91, 14.14], [-1.8, 10.49, 14.49], [-1.8, 12.98, 14.49], [-1.8, 11.73, 15.75], [-3.61, 11.73, 15.82], [-1.8, 13.04, 17.02], [-1.8, 10.43, 17.02], [3.61, 3.91, 18.22], [-1.8, 14.34, 18.29], [5.41, 5.16, 19.55], [-1.8, 13.1, 19.55], [-3.61, 11.73, 19.9], [-1.8, 14.34, 21.52], [-3.61, 10.49, 21.87], [-3.61, 12.98, 21.87], [0.01, 11.74, 23.12], [-1.79, 11.88, 23.22], [-3.69, 12.96, 24.49], [-3.36, 10.33, 24.32], [-1.77, 14.15, 25.63], [3.63, 3.92, 25.68], [7.14, 5.2, 26.94], [0.28, 13.06, 26.77], [-1.74, 11.97, 26.53], [1.8, 3.92, 7.11], [-0.0, 0.04, 7.12], [-0.0, 2.58, 7.13], [-3.61, 11.73, 8.33], [-5.41, 11.73, 8.43], [-0.0, 2.6, 9.64], [-0.0, 15.64, 9.63], [1.8, 3.91, 10.84], [0.0, 3.91, 10.9], [0.0, 5.16, 12.17], [0.0, 2.67, 12.17], [-5.41, 11.73, 12.52], [0.0, 3.91, 14.14], [-5.41, 10.49, 14.49], [1.8, 2.55, 14.49], [1.8, 1.3, 15.75], [0.0, 1.3, 15.82], [1.8, 2.61, 17.02], [-5.41, 10.43, 17.02], [0.0, 3.91, 18.22], [1.8, 3.91, 18.29], [1.8, 5.16, 19.55], [1.8, 2.67, 19.55], [0.0, 1.3, 19.9], [1.8, 3.91, 21.52], [0.0, 0.06, 21.87], [0.0, 2.55, 21.87], [-3.59, 11.71, 23.12], [-5.39, 11.6, 23.25], [0.17, 2.61, 24.37], [7.06, 5.25, 24.42], [1.81, 4.09, 25.59], [-0.02, 3.87, 25.67], [3.7, 5.19, 26.89], [3.56, 2.75, 27.02], [-5.27, 11.64, 26.8], [1.8, 9.13, 7.11], [-0.0, 5.25, 7.12], [-0.0, 7.8, 7.13], [3.61, 6.52, 8.33], [1.8, 6.52, 8.43], [-0.0, 7.82, 9.64], [-0.0, 5.21, 9.63], [1.8, 9.13, 10.84], [0.0, 9.13, 10.9], [0.0, 10.37, 12.17], [0.0, 7.88, 12.17], [1.8, 6.52, 12.52], [0.0, 9.13, 14.14], [1.8, 5.27, 14.49], [1.8, 7.76, 14.49], [1.8, 6.52, 15.75], [0.0, 6.52, 15.82], [1.8, 7.82, 17.02], [1.8, 5.21, 17.02], [0.0, 9.13, 18.22], [1.8, 9.13, 18.29], [1.8, 10.37, 19.55], [1.8, 7.88, 19.55], [0.0, 6.52, 19.9], [1.8, 9.13, 21.52], [0.0, 5.27, 21.87], [0.0, 7.76, 21.87], [3.61, 6.52, 23.11], [1.8, 6.37, 23.23], [0.21, 7.83, 24.43], [-0.13, 5.19, 24.39], [1.8, 9.54, 25.65], [0.0, 9.13, 25.73], [-3.27, 5.13, 26.93], [3.35, 7.87, 26.83], [1.8, 6.36, 26.27], [-5.41, 9.13, 7.11], [-0.0, 10.47, 7.12], [-0.0, 13.01, 7.13], [-3.61, 6.52, 8.33], [1.8, 11.73, 8.43], [-0.0, 13.03, 9.64], [-0.0, 10.43, 9.63], [-5.41, 9.13, 10.84], [0.0, 14.34, 10.9], [0.0, 15.59, 12.17], [0.0, 13.1, 12.17], [1.8, 11.73, 12.52], [0.0, 14.34, 14.14], [1.8, 10.49, 14.49], [1.8, 12.98, 14.49], [1.8, 11.73, 15.75], [0.0, 11.73, 15.82], [-5.41, 7.82, 17.02], [1.8, 10.43, 17.02], [0.0, 14.34, 18.22], [-5.41, 9.13, 18.29], [-5.41, 10.37, 19.55], [-5.41, 7.88, 19.55], [0.0, 11.73, 19.9], [-5.41, 9.13, 21.52], [0.0, 10.49, 21.87], [0.0, 12.98, 21.87], [-3.6, 6.52, 23.12], [1.8, 11.58, 23.25], [0.15, 13.11, 24.35], [-0.2, 10.45, 24.48], [-5.37, 9.51, 25.54], [0.06, 14.39, 25.67], [-3.31, 10.44, 26.77], [-3.93, 7.97, 27.0], [1.8, 11.45, 26.96], [-1.81, 3.92, 7.11], [3.6, 5.25, 7.12], [3.61, 7.8, 7.13], [-0.0, 1.3, 8.33], [5.41, 6.52, 8.43], [3.6, 7.82, 9.64], [3.61, 5.21, 9.63], [-1.8, 3.91, 10.84], [3.61, 9.13, 10.9], [3.61, 10.37, 12.17], [3.61, 7.88, 12.17], [5.41, 6.52, 12.52], [3.61, 9.13, 14.14], [5.41, 5.27, 14.49], [5.41, 7.76, 14.49], [5.41, 6.52, 15.75], [3.61, 6.52, 15.82], [-1.8, 2.61, 17.02], [5.41, 5.21, 17.02], [3.61, 9.13, 18.22], [-1.8, 3.91, 18.29], [-1.8, 5.16, 19.55], [-1.8, 2.67, 19.55], [3.61, 6.52, 19.9], [-1.8, 3.91, 21.52], [3.61, 5.27, 21.87], [3.61, 7.76, 21.87], [0.01, 1.31, 23.12], [5.4, 6.65, 23.24], [3.39, 7.84, 24.38], [3.73, 5.21, 24.4], [-1.81, 3.55, 25.55], [3.62, 9.14, 25.67], [-0.19, 5.16, 26.82], [0.13, 2.59, 26.88], [5.33, 6.66, 26.81], [4.3, 6.8, 38.8], [1.3, 7.24, 38.97], [1.3, 7.24, 35.86], [4.3, 6.8, 35.87], [4.3, 6.8, 32.86], [1.3, 7.26, 32.86], [1.3, 7.28, 29.94], [4.32, 6.81, 29.81], [-0.51, 13.75, 38.8], [3.7, 3.76, 38.97], [3.7, 3.76, 35.86], [-0.51, 13.76, 35.87], [-0.52, 13.74, 32.84], [3.7, 3.77, 32.83], [3.68, 3.76, 29.82], [-0.54, 13.7, 29.76], [1.9, 10.28, 38.8], [-1.11, 10.71, 38.97], [-1.11, 10.71, 35.86], [1.9, 10.28, 35.87], [1.9, 10.3, 32.87], [-1.11, 10.71, 32.86], [-1.11, 10.66, 29.94], [1.89, 10.35, 29.84], [0.69, 4.19, 38.8], [-2.31, 4.63, 38.97], [-2.31, 4.63, 35.86], [0.69, 4.2, 35.87], [0.7, 4.21, 32.84], [-2.31, 4.63, 32.86], [-2.35, 4.62, 29.93], [0.71, 4.24, 29.76], [-4.11, 11.15, 38.8], [0.1, 1.15, 38.97], [0.1, 1.15, 35.86], [-4.11, 11.15, 35.87], [-4.11, 11.16, 32.86], [0.09, 1.16, 32.86], [0.07, 1.14, 29.94], [-4.15, 11.17, 29.8], [-1.71, 7.67, 38.8], [-4.71, 8.11, 38.97], [-4.71, 8.11, 35.86], [-1.71, 7.67, 35.87], [-1.72, 7.66, 32.87], [-4.72, 8.13, 32.86], [-4.67, 8.14, 29.93], [-1.7, 7.64, 29.85]], "relaxed_positions_A": [[-1.81, 9.13, 7.11], [-3.61, 5.25, 7.12], [-3.61, 7.8, 7.13], [-0.0, 6.52, 8.33], [-1.8, 6.52, 8.43], [-3.61, 7.82, 9.64], [3.61, 10.43, 9.63], [-1.8, 9.13, 10.84], [-3.61, 9.13, 10.9], [-3.61, 10.37, 12.17], [-3.61, 7.88, 12.17], [-1.8, 6.52, 12.52], [-3.61, 9.13, 14.14], [-1.8, 5.27, 14.49], [-1.8, 7.76, 14.49], [-1.8, 6.52, 15.75], [-3.61, 6.52, 15.82], [-1.8, 7.82, 17.02], [-1.8, 5.21, 17.02], [-3.61, 9.13, 18.22], [-1.8, 9.13, 18.29], [-1.8, 10.37, 19.55], [-1.8, 7.88, 19.55], [-3.61, 6.52, 19.9], [-1.8, 9.13, 21.52], [-3.61, 5.27, 21.87], [-3.61, 7.76, 21.87], [-0.0, 6.52, 23.14], [-1.8, 6.67, 23.23], [-3.77, 7.77, 24.46], [-3.44, 5.2, 24.4], [-1.78, 8.71, 25.66], [-3.59, 9.13, 25.69], [-0.3, 10.35, 27.0], [0.32, 7.88, 26.95], [-1.76, 6.82, 27.08], [5.41, 3.92, 7.11], [-3.61, 10.47, 7.12], [-3.61, 13.01, 7.13], [-0.0, 11.73, 8.33], [-1.8, 11.73, 8.43], [-3.61, 13.03, 9.64], [-3.61, 10.43, 9.63], [5.41, 3.91, 10.84], [3.61, 3.91, 10.9], [3.61, 5.16, 12.17], [3.61, 2.67, 12.17], [-1.8, 11.73, 12.52], [3.61, 3.91, 14.14], [-1.8, 10.49, 14.49], [-1.8, 12.98, 14.49], [-1.8, 11.73, 15.75], [-3.61, 11.73, 15.82], [-1.8, 13.04, 17.02], [-1.8, 10.43, 17.02], [3.61, 3.91, 18.22], [-1.8, 14.34, 18.29], [5.41, 5.16, 19.55], [-1.8, 13.1, 19.55], [-3.61, 11.73, 19.9], [-1.8, 14.34, 21.52], [-3.61, 10.49, 21.87], [-3.61, 12.98, 21.87], [0.0, 11.74, 23.14], [-1.8, 11.88, 23.2], [-3.71, 12.97, 24.5], [-3.38, 10.33, 24.31], [-1.78, 14.1, 25.65], [3.62, 3.91, 25.71], [7.12, 5.19, 26.94], [0.31, 13.04, 26.76], [-1.74, 12.05, 26.82], [1.8, 3.92, 7.11], [-0.0, 0.04, 7.12], [-0.0, 2.58, 7.13], [-3.61, 11.73, 8.33], [-5.41, 11.73, 8.43], [-0.0, 2.6, 9.64], [-0.0, 15.64, 9.63], [1.8, 3.91, 10.84], [0.0, 3.91, 10.9], [0.0, 5.16, 12.17], [0.0, 2.67, 12.17], [-5.41, 11.73, 12.52], [0.0, 3.91, 14.14], [-5.41, 10.49, 14.49], [1.8, 2.55, 14.49], [1.8, 1.3, 15.75], [0.0, 1.3, 15.82], [1.8, 2.61, 17.02], [-5.41, 10.43, 17.02], [0.0, 3.91, 18.22], [1.8, 3.91, 18.29], [1.8, 5.16, 19.55], [1.8, 2.67, 19.55], [0.0, 1.3, 19.9], [1.8, 3.91, 21.52], [0.0, 0.06, 21.87], [0.0, 2.55, 21.87], [-3.59, 11.71, 23.14], [-5.39, 11.6, 23.23], [0.16, 2.62, 24.37], [7.05, 5.24, 24.41], [1.81, 4.12, 25.61], [-0.03, 3.87, 25.69], [3.72, 5.18, 26.9], [3.51, 2.76, 27.05], [-5.27, 11.58, 26.98], [1.8, 9.13, 7.11], [-0.0, 5.25, 7.12], [-0.0, 7.8, 7.13], [3.61, 6.52, 8.33], [1.8, 6.52, 8.43], [-0.0, 7.82, 9.64], [-0.0, 5.21, 9.63], [1.8, 9.13, 10.84], [0.0, 9.13, 10.9], [0.0, 10.37, 12.17], [0.0, 7.88, 12.17], [1.8, 6.52, 12.52], [0.0, 9.13, 14.14], [1.8, 5.27, 14.49], [1.8, 7.76, 14.49], [1.8, 6.52, 15.75], [0.0, 6.52, 15.82], [1.8, 7.82, 17.02], [1.8, 5.21, 17.02], [0.0, 9.13, 18.22], [1.8, 9.13, 18.29], [1.8, 10.37, 19.55], [1.8, 7.88, 19.55], [0.0, 6.52, 19.9], [1.8, 9.13, 21.52], [0.0, 5.27, 21.87], [0.0, 7.76, 21.87], [3.6, 6.52, 23.13], [1.8, 6.37, 23.2], [0.2, 7.83, 24.44], [-0.13, 5.18, 24.36], [1.8, 9.54, 25.65], [0.0, 9.13, 25.75], [-3.28, 5.14, 26.93], [3.34, 7.87, 26.83], [1.79, 6.31, 26.48], [-5.41, 9.13, 7.11], [-0.0, 10.47, 7.12], [-0.0, 13.01, 7.13], [-3.61, 6.52, 8.33], [1.8, 11.73, 8.43], [-0.0, 13.03, 9.64], [-0.0, 10.43, 9.63], [-5.41, 9.13, 10.84], [0.0, 14.34, 10.9], [0.0, 15.59, 12.17], [0.0, 13.1, 12.17], [1.8, 11.73, 12.52], [0.0, 14.34, 14.14], [1.8, 10.49, 14.49], [1.8, 12.98, 14.49], [1.8, 11.73, 15.75], [0.0, 11.73, 15.82], [-5.41, 7.82, 17.02], [1.8, 10.43, 17.02], [0.0, 14.34, 18.22], [-5.41, 9.13, 18.29], [-5.41, 10.37, 19.55], [-5.41, 7.88, 19.55], [0.0, 11.73, 19.9], [-5.41, 9.13, 21.52], [0.0, 10.49, 21.87], [0.0, 12.98, 21.87], [-3.61, 6.52, 23.14], [1.8, 11.59, 23.23], [0.14, 13.11, 24.33], [-0.19, 10.45, 24.46], [-5.36, 9.51, 25.55], [0.06, 14.38, 25.69], [-3.3, 10.47, 26.74], [-3.91, 7.98, 27.01], [1.81, 11.41, 27.07], [-1.81, 3.92, 7.11], [3.6, 5.25, 7.12], [3.61, 7.8, 7.13], [-0.0, 1.3, 8.33], [5.41, 6.52, 8.43], [3.6, 7.82, 9.64], [3.61, 5.21, 9.63], [-1.8, 3.91, 10.84], [3.61, 9.13, 10.9], [3.61, 10.37, 12.17], [3.61, 7.88, 12.17], [5.41, 6.52, 12.52], [3.61, 9.13, 14.14], [5.41, 5.27, 14.49], [5.41, 7.76, 14.49], [5.41, 6.52, 15.75], [3.61, 6.52, 15.82], [-1.8, 2.61, 17.02], [5.41, 5.21, 17.02], [3.61, 9.13, 18.22], [-1.8, 3.91, 18.29], [-1.8, 5.16, 19.55], [-1.8, 2.67, 19.55], [3.61, 6.52, 19.9], [-1.8, 3.91, 21.52], [3.61, 5.27, 21.87], [3.61, 7.76, 21.87], [0.0, 1.31, 23.13], [5.4, 6.65, 23.22], [3.39, 7.84, 24.37], [3.74, 5.2, 24.4], [-1.82, 3.54, 25.56], [3.61, 9.14, 25.69], [-0.23, 5.19, 26.8], [0.14, 2.59, 26.88], [5.32, 6.7, 27.0], [4.29, 6.81, 38.9], [1.28, 7.24, 39.07], [1.28, 7.24, 35.96], [4.29, 6.81, 35.97], [4.28, 6.8, 32.95], [1.28, 7.25, 32.95], [1.27, 7.28, 30.01], [4.32, 6.82, 29.94], [-0.52, 13.76, 38.9], [3.69, 3.77, 39.07], [3.69, 3.77, 35.96], [-0.52, 13.76, 35.97], [-0.53, 13.76, 32.93], [3.69, 3.77, 32.91], [3.67, 3.77, 29.85], [-0.56, 13.7, 29.9], [1.88, 10.28, 38.9], [-1.12, 10.72, 39.07], [-1.12, 10.72, 35.96], [1.88, 10.29, 35.97], [1.89, 10.29, 32.95], [-1.12, 10.71, 32.95], [-1.09, 10.68, 30.02], [1.9, 10.33, 29.95], [0.68, 4.2, 38.9], [-2.32, 4.63, 39.07], [-2.32, 4.64, 35.96], [0.68, 4.2, 35.97], [0.7, 4.2, 32.94], [-2.32, 4.63, 32.95], [-2.33, 4.62, 30.0], [0.7, 4.24, 29.92], [-4.13, 11.15, 38.9], [0.08, 1.16, 39.07], [0.08, 1.16, 35.96], [-4.13, 11.16, 35.97], [-4.12, 11.16, 32.94], [0.08, 1.16, 32.96], [0.07, 1.15, 30.04], [-4.15, 11.16, 29.92], [-1.72, 7.68, 38.9], [-4.73, 8.11, 39.07], [-4.73, 8.11, 35.96], [-1.72, 7.68, 35.97], [-1.73, 7.68, 32.96], [-4.73, 8.12, 32.95], [-4.71, 8.15, 29.98], [-1.73, 7.65, 29.96]], "largest_force_eV_per_A": 0.036}, "run_times": ["structure search with the learned potential PET-MAD and D3 (264 atoms): 1,011 s on 16 vCPUs (AMD EPYC).", "r²SCAN+rVV10 potentials and edges of a bulk crystal in our DFT code (12 atoms): 8 s on 16 vCPUs (Intel Xeon).", "HSE06 band edges of a bulk crystal in our DFT code (12 atoms): 6 s on 16 vCPUs (AMD EPYC).", "r²SCAN+rVV10 relaxation of a slab in our DFT code, 3 runs (48 to 264 atoms): 44 to 979 s each on 16 vCPUs (AMD EPYC).", "r²SCAN+rVV10 single point of a slab in our DFT code (264 atoms): 690 s on 60 vCPUs (AMD EPYC).", "r²SCAN+rVV10 single point of a slab in our DFT code, 2 runs (48 to 216 atoms): 60 to 315 s each on 16 vCPUs (AMD EPYC, Intel Xeon)."]}